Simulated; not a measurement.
{"material": "Pm-3m NbIr₃(100) on Pnma Ca₂Si(001)", "family": "metals on semiconductors and insulators", "design": {"substrate": "Ca2Si", "film": "NbIr3", "fit": 1}, "method": "One abrupt interface between two stoichiometric slabs in vacuum, at 0 K, with the film strained to the substrate. Indices are on the axes of each space group's standard setting. Each crystal was relaxed beforehand in r²SCAN+rVV10 in VASP. The learned potential PET-MAD ranked its faces and endings, and with D3 chose the arrangement, and but for magnetic metals and some other magnets set the film's thinning and inner displacements and each slab's far face, which DFT holds as they are. r²SCAN+rVV10 in our DFT code (PAW, 480 eV, dipole correction) relaxed up to 6 Å on each side of the interface, and the same atoms of each slab alone, for up to three pairs of endings. The values are those of the pair with the highest work of separation less the cost of its two cuts, which is the potential's less what the bare slabs gain in DFT. Band edges are those of the unstrained bulk crystals in HSE06, plus any spin–orbit shift from r²SCAN in VASP, lined up by the atoms' potentials in each slab's middle, and followed to the interface along any field there.", "check_against_measurements": {"summary": "The barriers were compared with published measurements on 249 pairs, whatever face was measured and with a pair's two barriers related by its measured gap, and were 0.45 eV off for electrons and 0.53 for holes (root mean square), with the largest misses on wide gaps. Their differences between two substrates under one metal beat predicting none, though for electrons only narrowly without the gaps of over 5 eV, but those between two metals on one substrate didn't: they were 0.44 eV off against 0.38, though 70% of those measured at 0.2 eV or more had the right sign. The works were compared with those of 62 pairs, mostly from liquid drops on ceramics or glass and then raised by 28% (the median by which the solid metals' calculated surface energies exceed their liquids' measured surface tensions), and were 0.76 J/m² too high on average, most of all on nitrides, SiC and diamond, and their differences were worse than predicting none (1.04 against 0.54 J/m²). The dipole is unchecked. Where two metals' barriers were calculated to differ by 0.65 eV or more, the measured difference was typically a third of that, so a ranking of metals is the calculation's, and may not hold in real contacts. The 25 electron barriers that were calculated at 0.6 eV or less, with 1.5 eV or more for holes, were 0.5 eV too low on average. About a fifth of the library was added after this comparison: most of its magnets, ordered alloys and semimetals, every crystal of over 24 atoms, and those with Pr, Nd or a noble gas. Eleven electron barriers with those metals, seven of them Cr's, were then 0.77 eV off, or 0.43 without Cr on BN, which was 2.2 eV too low. Three more were stopped unfinished.", "properties": {"electron barrier": {"bar": "missed, with an error in a change of substrate of 0.63 eV, against a bar of 0.40 and 1.31 for predicting no change", "least_change_taken_as_resolved": "0.65 eV"}, "hole barrier": {"bar": "missed, with an error in a change of substrate of 0.80 eV, against a bar of 0.40 and 1.71 for predicting no change", "least_change_taken_as_resolved": "0.8 eV"}}, "failed": {"a barrier's change between two metals on one substrate": "an error of 0.44 eV, against a bar of 0.40 and 0.38 for predicting no change", "work of separation": "an error in a change of 1.04 J/m², against a bar of 0.45 and 0.54 for predicting no change"}}, "known_limit": "Against measurements of liquid metals on crystals with a gap, this method's works of separation did worse than predicting no change. They are those of ideal, clean faces, and can be many times the measured ones, above all on diamond, SiC and nitrides.", "warnings": ["Nothing tests how far the two crystals would react in time, or whether this interface could be grown. Other faces, endings or oxygen contents can give very different values."], "caution": "Some of these results are doubtful; see the notes after them.", "substrate": {"formula": "Ca2Si", "space_group": "Pnma", "lattice_lengths_A": [7.59, 4.809, 8.998], "face": "(001)", "cells_in_the_ending": 1, "outer_planes_before_relaxing": "Ca, CaSi at 0.8 Å, CaSi at 2.4 Å", "on_the_relaxed_bare_face": "each element's outermost atom lies at a depth of 0.0 Å for Ca and 0.6 Å for Si", "hse06_gap_eV": 0.68, "r2scan_rvv10_gap_without_spin_orbit_coupling_eV": 0.5, "spin_orbit_coupling_included": false, "bare_ionisation_energy_eV": 2.78, "bare_electron_affinity_eV": 2.1}, "film": {"formula": "NbIr3", "space_group": "Pm-3m", "lattice_lengths_A": [3.888, 3.888, 3.888], "face": "(100)", "cells_in_the_ending": 1, "outer_planes_before_relaxing": "Ir₂, NbIr at 1.9 Å", "on_the_relaxed_bare_face": "each element's outermost atom lies at a depth of 0.0 Å for Ir and 1.7 Å for Nb", "note": "The lattice lengths are the unstrained crystal's, and the bare levels the strained film's.", "bare_work_function_eV": 5.04}, "fit": "7 cells of NbIr₃(100) on 3 of Ca₂Si(001), with [012] along [1-10], in 109.5 Å² and 174 atoms; the film is strained by +4.5% and −0.9% in the plane and −1.0% along its normal", "values": {"electron_barrier_eV": 0.7, "hole_barrier_eV": -0.03, "work_of_separation_J_per_m2": 3.66, "shortest_distance_across_A": 2.34, "interface_dipole_eV": 2.24}, "standard_errors": {"electron_barrier_eV": 0.2, "hole_barrier_eV": 0.2, "interface_dipole_eV": 0.2}, "definitions": {"electron_barrier_eV": "The substrate's conduction edge less the Fermi level.", "hole_barrier_eV": "The Fermi level less the substrate's valence edge.", "work_of_separation_J_per_m2": "The energy to part the interface into two relaxed slabs, with the film still strained.", "shortest_distance_across_A": "The shortest distance between an atom of the substrate and one of the film.", "interface_dipole_eV": "How far joining raises the film's levels against the substrate's, from where a common vacuum level puts them.", "standard_errors": "Rough allowances for tied endings, a field in a slab, charge in r²SCAN's bands or a semimetal's gap on the k-mesh. They aren't statistical, and leave out the method's own error."}, "search": ["the learned potential PET-MAD, with D3's dispersion, relaxed 32 placings of 2 pairs of endings, and has a work of separation of 3.69 J/m² for this one", "Ca₂Si ends, before relaxing and in one cell of its face, in Ca, CaSi at 0.8 Å, CaSi at 2.4 Å", "NbIr₃ ends, before relaxing and in one cell of its face, in Ir₂, NbIr at 1.9 Å"], "other_endings": ["in the same DFT with NbIr₃ ending in NbIr, Ir₂ at 1.9 Å, which ranks 0.92 J/m² behind: electron barrier 0.42 eV, hole barrier 0.25 eV, dipole +2.50 eV and work of separation 2.71 J/m², with a bare work function of 5.03 eV for NbIr₃ and Ir–Si nearest across (its joined cell's furthest atom, of Ca, moved 1.56 Å; less sure, for a rearranged joined cell)"], "bonding": "shortest distance across 2.34 Å (Ir–Si, the film's atom first); contacts within 1.17 times their covalent radii and 0.7 Å of both atoms' shortest: Ir–Si 11.0 per nm² at 2.34–2.52 Å, Ir–Ca 25.6 per nm² at 2.75–3.42 Å", "structure": {"cell_A": [[4.809, 7.59, 0.0], [-9.618, 7.59, 0.0], [0.0, 0.0, 46.08]], "symbols": "Ca Si Ca Ca Si Ca Ca Si Ca Ca Si Ca Ca Si Ca Ca Si Ca Ca Si Ca Ca Si Ca Ca Si Ca Ca Si Ca Ca Si Ca Ca Si Ca Ca Si Ca Ca Si Ca Ca Si Ca Ca Si Ca Ca Si Ca Ca Si Ca Ca Si Ca Ca Si Ca Ca Si Ca Ca Si Ca Ca Si Ca Ca Si Ca Ca Si Ca Ca Si Ca Ca Si Ca Ca Si Ca Ca Si Ca Ca Si Ca Nb Ir Ir Ir Nb Ir Ir Ir Nb Ir Ir Ir Nb Ir Ir Ir Nb Ir Ir Ir Nb Ir Ir Ir Nb Ir Ir Ir Nb Ir Ir Ir Nb Ir Ir Ir Nb Ir Ir Ir Nb Ir Ir Ir Nb Ir Ir Ir Nb Ir Ir Ir Nb Ir Ir Ir Nb Ir Ir Ir Nb Ir Ir Ir Nb Ir Ir Ir Nb Ir Ir Ir Nb Ir Ir Ir Nb Ir Ir Ir Nb Ir Ir Ir", "substrate_atoms": 90, "positions_from_the_learned_potential_A": [[-1.2, 11.13, 7.0], [-3.61, 9.53, 7.63], [-3.62, 14.17, 7.64], [-1.2, 8.66, 9.12], [-6.02, 5.68, 9.27], [-3.61, 11.27, 10.02], [-8.41, 7.48, 11.29], [-1.2, 9.51, 11.96], [-6.01, 4.97, 12.22], [-3.61, 10.21, 13.58], [-3.61, 13.26, 13.84], [-1.2, 7.74, 14.51], [-1.2, 11.53, 15.79], [-3.61, 9.46, 16.46], [-3.61, 14.01, 16.72], [-1.2, 8.76, 18.08], [-6.01, 5.72, 18.34], [-3.61, 11.24, 19.01], [-8.42, 7.44, 20.29], [-1.2, 9.51, 20.96], [-6.01, 4.97, 21.22], [-3.61, 10.21, 22.57], [-3.61, 13.26, 22.83], [-1.17, 7.73, 23.6], [-1.15, 11.55, 24.38], [-3.54, 9.11, 25.27], [-4.32, 14.64, 27.09], [-1.11, 8.16, 27.23], [-6.61, 6.35, 28.18], [-2.88, 11.12, 27.36], [-6.01, 11.13, 7.0], [1.2, 1.94, 7.63], [1.19, 6.58, 7.64], [-6.01, 8.66, 9.12], [-6.02, 13.27, 9.27], [1.2, 3.68, 10.02], [1.21, 7.48, 11.29], [-6.01, 9.51, 11.96], [-6.01, 12.56, 12.22], [1.2, 2.62, 13.58], [1.2, 5.67, 13.84], [-6.01, 7.74, 14.51], [-6.01, 11.53, 15.79], [-8.42, 9.46, 16.46], [1.2, 6.42, 16.72], [-6.01, 8.76, 18.08], [3.61, 5.72, 18.34], [1.2, 3.65, 19.01], [1.2, 7.44, 20.29], [-6.01, 9.51, 20.96], [-6.01, 12.56, 21.22], [1.2, 2.62, 22.57], [1.2, 5.67, 22.83], [-6.06, 7.69, 23.71], [-5.81, 11.59, 24.69], [1.03, 1.96, 25.38], [1.98, 7.36, 27.26], [-6.08, 9.12, 27.24], [-5.48, 11.88, 28.16], [1.35, 4.27, 27.27], [-1.2, 3.54, 7.0], [1.2, 9.53, 7.63], [-3.62, 6.58, 7.64], [-1.2, 1.07, 9.12], [-1.21, 5.68, 9.27], [-3.61, 3.68, 10.02], [-3.6, 7.48, 11.29], [-1.2, 1.92, 11.96], [-1.2, 4.97, 12.22], [1.2, 10.21, 13.58], [-3.61, 5.67, 13.84], [3.61, 7.74, 14.51], [-1.2, 3.94, 15.79], [1.2, 9.46, 16.46], [-3.61, 6.42, 16.72], [-1.2, 1.17, 18.08], [-1.2, 5.72, 18.34], [-3.61, 3.65, 19.01], [-3.61, 7.44, 20.29], [-1.2, 1.92, 20.96], [-1.2, 4.97, 21.22], [1.2, 10.21, 22.57], [-3.61, 5.67, 22.83], [3.58, 7.79, 23.64], [-1.28, 4.2, 24.6], [1.17, 9.39, 25.27], [-3.87, 6.51, 26.94], [-1.35, 2.44, 27.35], [-1.29, 5.32, 28.14], [0.37, 10.9, 27.52], [1.5, 4.78, 39.07], [2.19, 7.48, 39.08], [3.21, 5.86, 37.25], [0.47, 6.4, 37.24], [1.49, 4.77, 35.24], [2.18, 7.48, 35.29], [3.21, 5.86, 33.38], [0.46, 6.4, 33.39], [1.5, 4.79, 31.36], [2.16, 7.47, 31.46], [3.17, 5.91, 29.53], [0.44, 6.4, 29.52], [-0.57, 8.03, 39.07], [0.13, 10.74, 39.08], [1.15, 9.11, 37.25], [-1.6, 9.65, 37.24], [-0.57, 8.03, 35.24], [0.12, 10.74, 35.29], [1.15, 9.11, 33.4], [-1.59, 9.66, 33.39], [-0.57, 8.02, 31.35], [0.14, 10.71, 31.45], [1.16, 9.08, 29.58], [-1.6, 9.66, 29.62], [-1.94, 2.61, 39.07], [-1.25, 5.32, 39.08], [-0.22, 3.69, 37.25], [-2.97, 4.23, 37.24], [-1.94, 2.61, 35.24], [-1.25, 5.31, 35.29], [-0.23, 3.69, 33.39], [-2.97, 4.23, 33.39], [-1.94, 2.57, 31.35], [-1.25, 5.33, 31.45], [-0.19, 3.66, 29.62], [-2.95, 4.24, 29.61], [-2.63, 11.28, 39.07], [-6.74, 6.4, 39.08], [-5.72, 4.77, 37.25], [-3.66, 12.9, 37.24], [-2.63, 11.28, 35.24], [-6.75, 6.4, 35.29], [-5.72, 4.77, 33.37], [-3.66, 12.9, 33.38], [-2.64, 11.28, 31.36], [-6.76, 6.41, 31.43], [-5.69, 4.74, 29.6], [-3.67, 12.92, 29.5], [-4.0, 5.86, 39.07], [-3.31, 8.57, 39.08], [-2.28, 6.94, 37.25], [-5.03, 7.48, 37.24], [-4.0, 5.86, 35.24], [-3.31, 8.57, 35.29], [-2.28, 6.94, 33.39], [-5.04, 7.48, 33.4], [-4.01, 5.86, 31.39], [-3.31, 8.57, 31.48], [-2.34, 6.98, 29.56], [-4.99, 7.5, 29.59], [-4.69, 14.53, 39.07], [0.81, 2.06, 39.08], [-7.78, 8.03, 37.25], [-0.91, 0.98, 37.24], [-4.69, 14.53, 35.24], [0.81, 2.06, 35.29], [-7.77, 8.02, 33.39], [-0.91, 0.97, 33.4], [-4.68, 14.52, 31.39], [0.81, 2.05, 31.47], [-7.8, 8.06, 29.55], [-0.88, 0.91, 29.61], [-6.06, 9.11, 39.07], [-5.37, 11.82, 39.08], [-4.34, 10.19, 37.25], [-7.09, 10.74, 37.24], [-6.06, 9.11, 35.24], [-5.38, 11.82, 35.29], [-4.35, 10.21, 33.39], [-7.09, 10.74, 33.39], [-6.07, 9.1, 31.39], [-5.38, 11.83, 31.43], [-4.35, 10.15, 29.59], [-7.11, 10.7, 29.61]], "relaxed_positions_A": [[-1.2, 11.13, 7.0], [-3.61, 9.53, 7.63], [-3.62, 14.17, 7.64], [-1.2, 8.66, 9.12], [-6.02, 5.68, 9.27], [-3.61, 11.27, 10.02], [-8.41, 7.48, 11.29], [-1.2, 9.51, 11.96], [-6.01, 4.97, 12.22], [-3.61, 10.21, 13.58], [-3.61, 13.26, 13.84], [-1.2, 7.74, 14.51], [-1.2, 11.53, 15.79], [-3.61, 9.46, 16.46], [-3.61, 14.01, 16.72], [-1.2, 8.76, 18.08], [-6.01, 5.72, 18.34], [-3.61, 11.24, 19.01], [-8.42, 7.44, 20.29], [-1.2, 9.51, 20.96], [-6.01, 4.97, 21.22], [-3.61, 10.21, 22.57], [-3.61, 13.26, 22.83], [-1.17, 7.75, 23.58], [-1.19, 11.58, 24.37], [-3.54, 9.09, 25.29], [-4.32, 14.67, 27.14], [-1.09, 8.17, 27.23], [-6.63, 6.35, 28.21], [-2.89, 11.1, 27.39], [-6.01, 11.13, 7.0], [1.2, 1.94, 7.63], [1.19, 6.58, 7.64], [-6.01, 8.66, 9.12], [-6.02, 13.27, 9.27], [1.2, 3.68, 10.02], [1.21, 7.48, 11.29], [-6.01, 9.51, 11.96], [-6.01, 12.56, 12.22], [1.2, 2.62, 13.58], [1.2, 5.67, 13.84], [-6.01, 7.74, 14.51], [-6.01, 11.53, 15.79], [-8.42, 9.46, 16.46], [1.2, 6.42, 16.72], [-6.01, 8.76, 18.08], [3.61, 5.72, 18.34], [1.2, 3.65, 19.01], [1.2, 7.44, 20.29], [-6.01, 9.51, 20.96], [-6.01, 12.56, 21.22], [1.2, 2.62, 22.57], [1.2, 5.67, 22.83], [-6.08, 7.7, 23.7], [-5.77, 11.58, 24.69], [0.97, 1.96, 25.38], [1.96, 7.34, 27.34], [-6.11, 9.13, 27.27], [-5.48, 11.89, 28.18], [1.34, 4.23, 27.28], [-1.2, 3.54, 7.0], [1.2, 9.53, 7.63], [-3.62, 6.58, 7.64], [-1.2, 1.07, 9.12], [-1.21, 5.68, 9.27], [-3.61, 3.68, 10.02], [-3.6, 7.48, 11.29], [-1.2, 1.92, 11.96], [-1.2, 4.97, 12.22], [1.2, 10.21, 13.58], [-3.61, 5.67, 13.84], [3.61, 7.74, 14.51], [-1.2, 3.94, 15.79], [1.2, 9.46, 16.46], [-3.61, 6.42, 16.72], [-1.2, 1.17, 18.08], [-1.2, 5.72, 18.34], [-3.61, 3.65, 19.01], [-3.61, 7.44, 20.29], [-1.2, 1.92, 20.96], [-1.2, 4.97, 21.22], [1.2, 10.21, 22.57], [-3.61, 5.67, 22.83], [3.6, 7.8, 23.63], [-1.26, 4.23, 24.58], [1.13, 9.33, 25.29], [-3.88, 6.57, 27.01], [-1.36, 2.44, 27.34], [-1.29, 5.32, 28.16], [0.39, 10.94, 27.53], [1.49, 4.78, 39.12], [2.19, 7.49, 39.12], [3.21, 5.86, 37.3], [0.46, 6.4, 37.28], [1.49, 4.78, 35.28], [2.18, 7.49, 35.34], [3.21, 5.86, 33.42], [0.46, 6.41, 33.44], [1.49, 4.79, 31.41], [2.16, 7.48, 31.5], [3.17, 5.89, 29.6], [0.43, 6.4, 29.6], [-0.57, 8.03, 39.12], [0.12, 10.74, 39.12], [1.15, 9.11, 37.3], [-1.6, 9.65, 37.28], [-0.57, 8.03, 35.28], [0.12, 10.74, 35.34], [1.15, 9.11, 33.45], [-1.6, 9.66, 33.43], [-0.57, 8.03, 31.4], [0.14, 10.73, 31.5], [1.15, 9.1, 29.63], [-1.6, 9.67, 29.67], [-1.94, 2.61, 39.12], [-1.25, 5.32, 39.12], [-0.22, 3.69, 37.3], [-2.97, 4.23, 37.28], [-1.94, 2.61, 35.28], [-1.26, 5.32, 35.34], [-0.23, 3.69, 33.44], [-2.98, 4.23, 33.44], [-1.94, 2.58, 31.39], [-1.25, 5.33, 31.5], [-0.21, 3.67, 29.67], [-2.93, 4.25, 29.66], [-2.63, 11.28, 39.12], [-6.75, 6.4, 39.12], [-5.72, 4.78, 37.3], [-3.66, 12.91, 37.28], [-2.63, 11.28, 35.28], [-6.75, 6.4, 35.34], [-5.72, 4.77, 33.42], [-3.66, 12.91, 33.43], [-2.63, 11.27, 31.41], [-6.78, 6.41, 31.49], [-5.7, 4.75, 29.65], [-3.67, 12.92, 29.57], [-4.0, 5.86, 39.12], [-3.31, 8.57, 39.12], [-2.28, 6.94, 37.3], [-5.03, 7.49, 37.28], [-4.0, 5.86, 35.28], [-3.32, 8.57, 35.34], [-2.28, 6.95, 33.44], [-5.03, 7.49, 33.44], [-4.0, 5.87, 31.43], [-3.32, 8.57, 31.5], [-2.32, 6.98, 29.62], [-5.03, 7.48, 29.65], [-4.69, 14.54, 39.12], [0.81, 2.06, 39.12], [-7.78, 8.03, 37.3], [-0.91, 0.98, 37.28], [-4.69, 14.53, 35.28], [0.8, 2.06, 35.34], [-7.77, 8.03, 33.44], [-0.91, 0.98, 33.44], [-4.69, 14.54, 31.43], [0.81, 2.06, 31.5], [-7.79, 8.06, 29.61], [-0.89, 0.93, 29.66], [-6.06, 9.11, 39.12], [-5.37, 11.82, 39.12], [-4.35, 10.2, 37.3], [-7.09, 10.74, 37.28], [-6.07, 9.11, 35.28], [-5.38, 11.82, 35.34], [-4.36, 10.2, 33.44], [-7.1, 10.74, 33.44], [-6.07, 9.1, 31.42], [-5.36, 11.83, 31.48], [-4.36, 10.17, 29.63], [-7.09, 10.74, 29.67]], "largest_force_eV_per_A": 0.029}, "notes_on_the_results": {"warnings": ["The Fermi level has reached r²SCAN's own valence band, whose carriers hold it back, so the barriers are less sure. The edges are read just behind the relaxed atoms.", "A negative barrier's size isn't reliable, since the edges were corrected after the charge had settled, and the k-mesh misses the band's extremum. It means that there is little or no barrier, and that the other is about the gap.", "The joined cell has rearranged, moving an atom of Ca in Ca₂Si by 2.0 Å, and another search could end elsewhere.", "The crystals have begun to react or mix, and the values include that. These atoms have lost at least half of their shortest bonds to their own crystal, and are bonded to the other: 1 Ca of Ca₂Si (from Si to Ir)."]}, "run_times": ["structure search with the learned potential PET-MAD and D3 (174 atoms): 368 s on 16 vCPUs (AMD EPYC).", "r²SCAN+rVV10 potentials and edges of a bulk crystal in our DFT code (12 atoms): 7 s on 16 vCPUs (AMD EPYC).", "HSE06 band edges of a bulk crystal in our DFT code (12 atoms): 19 s on 16 vCPUs (Intel Xeon).", "r²SCAN+rVV10 relaxation of a slab in our DFT code, 5 runs (84 to 174 atoms): 112 to 507 s each on 16 vCPUs (AMD EPYC).", "r²SCAN+rVV10 single point of a slab in our DFT code, 2 runs (174 atoms): 326 to 516 s each on 60 vCPUs (AMD EPYC).", "r²SCAN+rVV10 single point of a slab in our DFT code, 3 runs (84 to 90 atoms): 78 to 192 s each on 16 vCPUs (AMD EPYC)."]}